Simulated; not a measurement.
{"material": "P-31m Ta₂N(10-10) on P-31m BaSb₂O₆(10-11)", "family": "metals on semiconductors and insulators", "design": {"substrate": "BaSb2O6", "film": "Ta2N", "fit": 1}, "method": "One abrupt interface between two stoichiometric slabs in vacuum, at 0 K, with the film strained to the substrate. Indices are on the axes of each space group's standard setting. Each crystal was relaxed beforehand in r²SCAN+rVV10 in VASP. The learned potential PET-MAD ranked its faces and endings, and with D3 chose the arrangement, and but for magnetic metals and some other magnets set the film's thinning and inner displacements and each slab's far face, which DFT holds as they are. r²SCAN+rVV10 in our DFT code (PAW, 480 eV, dipole correction) relaxed up to 6 Å on each side of the interface, and the same atoms of each slab alone, for up to three pairs of endings. The values are those of the pair with the highest work of separation less the cost of its two cuts, which is the potential's less what the bare slabs gain in DFT. Band edges are those of the unstrained bulk crystals in HSE06, plus any spin–orbit shift from r²SCAN in VASP, lined up by the atoms' potentials in each slab's middle, and followed to the interface along any field there.", "check_against_measurements": {"summary": "The barriers were compared with published measurements on 249 pairs, whatever face was measured and with a pair's two barriers related by its measured gap, and were 0.45 eV off for electrons and 0.53 for holes (root mean square), with the largest misses on wide gaps. Their differences between two substrates under one metal beat predicting none, though for electrons only narrowly without the gaps of over 5 eV, but those between two metals on one substrate didn't: they were 0.44 eV off against 0.38, though 70% of those measured at 0.2 eV or more had the right sign. The works were compared with those of 62 pairs, mostly from liquid drops on ceramics or glass and then raised by 28% (the median by which the solid metals' calculated surface energies exceed their liquids' measured surface tensions), and were 0.76 J/m² too high on average, most of all on nitrides, SiC and diamond, and their differences were worse than predicting none (1.04 against 0.54 J/m²). The dipole is unchecked. Where two metals' barriers were calculated to differ by 0.65 eV or more, the measured difference was typically a third of that, so a ranking of metals is the calculation's, and may not hold in real contacts. The 25 electron barriers that were calculated at 0.6 eV or less, with 1.5 eV or more for holes, were 0.5 eV too low on average. About a fifth of the library was added after this comparison: most of its magnets, ordered alloys and semimetals, every crystal of over 24 atoms, and those with Pr, Nd or a noble gas. Eleven electron barriers with those metals, seven of them Cr's, were then 0.77 eV off, or 0.43 without Cr on BN, which was 2.2 eV too low. Three more were stopped unfinished.", "properties": {"electron barrier": {"bar": "missed, with an error in a change of substrate of 0.63 eV, against a bar of 0.40 and 1.31 for predicting no change", "least_change_taken_as_resolved": "0.65 eV"}, "hole barrier": {"bar": "missed, with an error in a change of substrate of 0.80 eV, against a bar of 0.40 and 1.71 for predicting no change", "least_change_taken_as_resolved": "0.8 eV"}}, "failed": {"a barrier's change between two metals on one substrate": "an error of 0.44 eV, against a bar of 0.40 and 0.38 for predicting no change", "work of separation": "an error in a change of 1.04 J/m², against a bar of 0.45 and 0.54 for predicting no change"}}, "known_limit": "Against measurements of liquid metals on crystals with a gap, this method's works of separation did worse than predicting no change. They are those of ideal, clean faces, and can be many times the measured ones, above all on diamond, SiC and nitrides.", "warnings": ["Nothing tests how far the two crystals would react in time, or whether this interface could be grown. Other faces, endings or oxygen contents can give very different values."], "caution": "Some of these results are doubtful; see the notes after them.", "substrate": {"formula": "BaSb2O6", "space_group": "P-31m", "lattice_lengths_A": [5.313, 5.313, 5.758], "face": "(10-11)", "cells_in_the_ending": 1, "outer_planes_before_relaxing": "O₂, Sb at 0.5 Å, BaO at 1.0 Å, O at 1.4 Å", "on_the_relaxed_bare_face": "each element's outermost atom lies at a depth of 0.0 Å for O, 0.7 Å for Sb and 1.0 Å for Ba", "hse06_gap_eV": 4.87, "r2scan_rvv10_gap_without_spin_orbit_coupling_eV": 3.77, "spin_orbit_coupling_included": true, "bare_ionisation_energy_eV": 8.55, "bare_electron_affinity_eV": 3.69}, "film": {"formula": "Ta2N", "space_group": "P-31m", "lattice_lengths_A": [5.279, 5.279, 4.923], "face": "(10-10)", "cells_in_the_ending": 1, "outer_planes_before_relaxing": "Ta₂N, Ta₂N at 1.5 Å", "on_the_relaxed_bare_face": "each element's outermost atom lies at a depth of 0.0 Å for N and 0.1 Å for Ta", "note": "The lattice lengths are the unstrained crystal's, and the bare levels the strained film's.", "bare_work_function_eV": 4.26}, "fit": "3 cells of Ta₂N(10-10) on 2 of BaSb₂O₆(10-11), with [1-210] along [1-210], in 78.3 Å² and 189 atoms; the film is strained by +0.7% and −0.2% in the plane and −0.1% along its normal", "values": {"electron_barrier_eV": 0.68, "hole_barrier_eV": 4.19, "work_of_separation_J_per_m2": 3.49, "shortest_distance_across_A": 1.86, "interface_dipole_eV": -0.11}, "standard_errors": {}, "definitions": {"electron_barrier_eV": "The substrate's conduction edge less the Fermi level.", "hole_barrier_eV": "The Fermi level less the substrate's valence edge.", "work_of_separation_J_per_m2": "The energy to part the interface into two relaxed slabs, with the film still strained.", "shortest_distance_across_A": "The shortest distance between an atom of the substrate and one of the film.", "interface_dipole_eV": "How far joining raises the film's levels against the substrate's, from where a common vacuum level puts them."}, "search": ["the learned potential PET-MAD, with D3's dispersion, relaxed 32 placings, and has a work of separation of 3.60 J/m² for this one", "BaSb₂O₆ ends, before relaxing and in one cell of its face, in O₂, Sb at 0.5 Å, BaO at 1.0 Å, O at 1.4 Å", "Ta₂N ends, before relaxing and in one cell of its face, in Ta₂N, Ta₂N at 1.5 Å"], "other_endings": [], "bonding": "shortest distance across 1.86 Å (Ta–O, the film's atom first); contacts within 1.17 times their covalent radii and 0.7 Å of both atoms' shortest: Ta–O 8.9 per nm² at 1.86–2.11 Å", "structure": {"cell_A": [[5.313, 0.0, 0.0], [0.0, 14.742, 0.0], [0.0, 0.0, 48.0]], "symbols": "O O Sb O Ba O Sb O O O O Sb O Ba O Sb O O O O Sb O Ba O Sb O O O O Sb O Ba O Sb O O O O Sb O Ba O Sb O O O O Sb O Ba O Sb O O O O Sb O Ba O Sb O O O O Sb O Ba O Sb O O O O Sb O Ba O Sb O O O O Sb O Ba O Sb O O O O Sb O Ba O Sb O O O O Sb O Ba O Sb O O Ta Ta N Ta Ta N Ta Ta N Ta Ta N Ta Ta N Ta Ta N Ta Ta N Ta Ta N Ta Ta N Ta Ta N Ta Ta N Ta Ta N Ta Ta N Ta Ta N Ta Ta N Ta Ta N Ta Ta N Ta Ta N Ta Ta N Ta Ta N Ta Ta N Ta Ta N Ta Ta N Ta Ta N Ta Ta N Ta Ta N Ta Ta N", "substrate_atoms": 108, "positions_from_the_learned_potential_A": [[1.59, 4.4, 6.79], [0.39, 1.65, 6.76], [0.04, 3.34, 7.47], [4.32, 5.06, 7.5], [2.54, 0.35, 7.79], [3.63, 2.74, 8.3], [2.65, 4.48, 8.45], [2.05, 6.35, 8.91], [1.06, 3.46, 9.14], [1.65, 0.09, 10.3], [3.31, 4.65, 10.34], [2.66, 6.46, 10.82], [4.3, 0.77, 11.16], [5.27, 3.26, 11.5], [1.02, 5.73, 11.73], [2.66, 0.04, 12.04], [2.04, 1.88, 12.54], [3.68, 6.39, 12.56], [4.29, 2.98, 13.92], [3.27, 0.13, 13.94], [2.66, 1.96, 14.44], [1.64, 3.65, 14.75], [2.66, 6.12, 15.04], [1.02, 1.23, 15.32], [0.0, 2.92, 15.64], [4.7, 4.75, 16.13], [3.68, 1.9, 16.15], [1.64, 5.85, 17.52], [0.61, 3.0, 17.53], [5.31, 4.83, 18.03], [4.29, 6.52, 18.35], [2.66, 1.63, 18.63], [3.68, 4.1, 18.92], [2.66, 5.79, 19.23], [4.7, 0.25, 19.73], [1.02, 4.77, 19.75], [1.64, 1.36, 21.11], [3.27, 5.87, 21.13], [5.31, 0.33, 21.63], [4.31, 2.03, 21.98], [5.3, 4.52, 22.25], [1.06, 6.99, 22.6], [2.65, 1.29, 22.8], [2.04, 3.11, 23.32], [1.03, 0.25, 23.34], [4.13, 4.2, 25.01], [3.2, 1.35, 24.74], [2.51, 3.11, 25.26], [1.48, 4.8, 25.42], [5.05, 14.56, 25.61], [0.87, 2.39, 26.09], [5.3, 4.11, 26.62], [3.09, 5.83, 27.69], [3.47, 2.73, 27.16], [4.25, 11.77, 6.79], [3.04, 9.02, 6.76], [2.7, 10.71, 7.47], [1.66, 12.43, 7.5], [5.19, 7.72, 7.79], [0.97, 10.11, 8.3], [5.31, 11.86, 8.45], [4.7, 13.72, 8.91], [3.71, 10.83, 9.14], [4.31, 7.47, 10.3], [0.65, 12.02, 10.34], [5.31, 13.83, 10.82], [1.64, 8.14, 11.16], [2.61, 10.63, 11.5], [3.68, 13.1, 11.73], [0.0, 7.42, 12.04], [4.7, 9.25, 12.54], [1.02, 13.77, 12.56], [1.64, 10.35, 13.92], [0.61, 7.5, 13.94], [5.31, 9.33, 14.44], [4.29, 11.02, 14.75], [0.0, 13.5, 15.04], [3.68, 8.6, 15.32], [2.66, 10.29, 15.64], [2.04, 12.12, 16.13], [1.02, 9.27, 16.15], [4.29, 13.23, 17.52], [3.27, 10.37, 17.53], [2.66, 12.2, 18.03], [1.64, 13.89, 18.35], [-0.0, 9.0, 18.63], [1.02, 11.47, 18.92], [0.0, 13.16, 19.23], [2.04, 7.62, 19.73], [3.68, 12.14, 19.75], [4.29, 8.73, 21.11], [0.61, 13.24, 21.13], [2.66, 7.71, 21.63], [1.64, 9.41, 21.94], [2.54, 11.94, 22.31], [3.7, 14.36, 22.55], [0.01, 8.71, 22.83], [4.57, 10.5, 23.28], [3.72, 7.63, 23.34], [0.82, 12.0, 25.15], [0.63, 8.88, 24.7], [4.74, 10.61, 25.26], [3.41, 12.34, 25.01], [2.44, 7.21, 25.51], [2.98, 8.56, 27.84], [2.27, 12.03, 26.57], [1.83, 13.92, 27.22], [4.23, 12.81, 27.52], [2.07, 0.09, 41.1], [3.94, 2.14, 41.1], [0.34, 1.11, 41.24], [1.26, 2.37, 39.73], [4.75, 14.6, 39.72], [3.01, 13.4, 39.8], [3.87, 2.36, 38.2], [2.13, 14.61, 38.19], [0.35, 1.12, 38.21], [4.78, 14.62, 36.67], [1.22, 2.35, 36.68], [3.0, 1.12, 36.67], [3.9, 2.36, 35.15], [2.11, 14.61, 35.16], [0.35, 13.4, 35.15], [1.22, 2.35, 33.61], [4.77, 14.62, 33.62], [2.99, 1.12, 33.62], [2.11, 14.62, 32.08], [3.85, 2.37, 32.09], [0.33, 1.13, 32.07], [1.17, 2.39, 30.52], [4.73, 14.6, 30.59], [3.01, 13.41, 30.43], [3.83, 2.15, 29.0], [1.93, 14.73, 28.99], [0.24, 1.1, 29.06], [2.07, 5.0, 41.1], [3.94, 7.06, 41.1], [0.34, 6.03, 41.24], [1.26, 7.28, 39.73], [4.75, 4.77, 39.72], [3.01, 3.57, 39.8], [3.87, 7.28, 38.2], [2.13, 4.79, 38.19], [0.35, 6.03, 38.21], [4.78, 4.79, 36.67], [1.22, 7.27, 36.68], [3.0, 6.03, 36.67], [3.9, 7.28, 35.15], [2.11, 4.78, 35.16], [0.35, 3.58, 35.15], [1.22, 7.26, 33.64], [4.76, 4.78, 33.63], [3.0, 6.01, 33.64], [2.1, 4.75, 32.11], [3.87, 7.26, 32.14], [0.32, 6.02, 32.11], [1.21, 7.3, 30.62], [4.73, 4.74, 30.62], [2.95, 3.57, 30.41], [3.85, 7.15, 29.07], [2.03, 5.06, 29.12], [0.27, 6.05, 29.18], [2.07, 9.92, 41.1], [3.94, 11.97, 41.1], [0.34, 10.94, 41.24], [1.26, 12.2, 39.73], [4.75, 9.69, 39.72], [3.01, 8.49, 39.8], [3.87, 12.19, 38.2], [2.13, 9.7, 38.19], [0.35, 10.95, 38.21], [4.78, 9.71, 36.67], [1.22, 12.18, 36.68], [3.0, 10.94, 36.67], [3.9, 12.19, 35.15], [2.11, 9.7, 35.16], [0.35, 8.49, 35.15], [1.25, 12.2, 33.64], [4.79, 9.72, 33.65], [3.01, 10.95, 33.65], [2.18, 9.7, 32.14], [3.92, 12.21, 32.15], [0.39, 10.95, 32.13], [1.29, 12.21, 30.62], [4.87, 9.64, 30.66], [3.05, 8.48, 30.56], [4.09, 12.01, 29.16], [2.2, 9.82, 29.11], [0.44, 10.86, 29.19]], "relaxed_positions_A": [[1.59, 4.4, 6.79], [0.39, 1.65, 6.76], [0.04, 3.34, 7.47], [4.32, 5.06, 7.5], [2.54, 0.35, 7.79], [3.63, 2.74, 8.3], [2.65, 4.48, 8.45], [2.05, 6.35, 8.91], [1.06, 3.46, 9.14], [1.65, 0.09, 10.3], [3.31, 4.65, 10.34], [2.66, 6.46, 10.82], [4.3, 0.77, 11.16], [5.27, 3.26, 11.5], [1.02, 5.73, 11.73], [2.66, 0.04, 12.04], [2.04, 1.88, 12.54], [3.68, 6.39, 12.56], [4.29, 2.98, 13.92], [3.27, 0.13, 13.94], [2.66, 1.96, 14.44], [1.64, 3.65, 14.75], [2.66, 6.12, 15.04], [1.02, 1.23, 15.32], [0.0, 2.92, 15.64], [4.7, 4.75, 16.13], [3.68, 1.9, 16.15], [1.64, 5.85, 17.52], [0.61, 3.0, 17.53], [5.31, 4.83, 18.03], [4.29, 6.52, 18.35], [2.66, 1.63, 18.63], [3.68, 4.1, 18.92], [2.66, 5.79, 19.23], [4.7, 0.25, 19.73], [1.02, 4.77, 19.75], [1.64, 1.36, 21.11], [3.27, 5.87, 21.13], [5.31, 0.33, 21.63], [4.3, 2.03, 21.96], [5.29, 4.52, 22.31], [1.05, 6.99, 22.56], [2.65, 1.29, 22.8], [2.06, 3.11, 23.32], [1.03, 0.25, 23.33], [4.18, 4.17, 25.0], [3.21, 1.34, 24.72], [2.54, 3.11, 25.27], [1.52, 4.79, 25.39], [5.03, 14.55, 25.66], [0.91, 2.39, 26.1], [5.33, 4.12, 26.64], [3.13, 5.83, 27.61], [3.53, 2.73, 27.15], [4.25, 11.77, 6.79], [3.04, 9.02, 6.76], [2.7, 10.71, 7.47], [1.66, 12.43, 7.5], [5.19, 7.72, 7.79], [0.97, 10.11, 8.3], [5.31, 11.86, 8.45], [4.7, 13.72, 8.91], [3.71, 10.83, 9.14], [4.31, 7.47, 10.3], [0.65, 12.02, 10.34], [5.31, 13.83, 10.82], [1.64, 8.14, 11.16], [2.61, 10.63, 11.5], [3.68, 13.1, 11.73], [0.0, 7.42, 12.04], [4.7, 9.25, 12.54], [1.02, 13.77, 12.56], [1.64, 10.35, 13.92], [0.61, 7.5, 13.94], [5.31, 9.33, 14.44], [4.29, 11.02, 14.75], [0.0, 13.5, 15.04], [3.68, 8.6, 15.32], [2.66, 10.29, 15.64], [2.04, 12.12, 16.13], [1.02, 9.27, 16.15], [4.29, 13.23, 17.52], [3.27, 10.37, 17.53], [2.66, 12.2, 18.03], [1.64, 13.89, 18.35], [0.0, 9.0, 18.63], [1.02, 11.47, 18.92], [0.0, 13.16, 19.23], [2.04, 7.62, 19.73], [3.68, 12.14, 19.75], [4.29, 8.73, 21.11], [0.61, 13.24, 21.13], [2.66, 7.71, 21.63], [1.64, 9.4, 21.91], [2.5, 11.93, 22.36], [3.69, 14.36, 22.53], [0.02, 8.71, 22.82], [4.58, 10.5, 23.24], [3.72, 7.62, 23.32], [0.79, 12.07, 25.08], [0.64, 8.87, 24.67], [4.75, 10.67, 25.22], [3.37, 12.27, 24.96], [2.45, 7.23, 25.53], [2.99, 8.55, 27.81], [2.23, 12.03, 26.55], [1.89, 13.94, 27.16], [4.2, 12.61, 27.39], [2.09, 0.09, 41.07], [3.96, 2.14, 41.07], [0.37, 1.11, 41.22], [1.28, 2.37, 39.7], [4.78, 14.6, 39.7], [3.03, 13.4, 39.77], [3.9, 2.36, 38.17], [2.16, 14.61, 38.17], [0.37, 1.12, 38.18], [4.81, 14.62, 36.64], [1.25, 2.35, 36.65], [3.03, 1.12, 36.65], [3.92, 2.36, 35.12], [2.14, 14.61, 35.13], [0.37, 13.4, 35.13], [1.25, 2.36, 33.59], [4.8, 14.63, 33.6], [3.02, 1.12, 33.59], [2.15, 14.62, 32.06], [3.88, 2.37, 32.05], [0.36, 1.12, 32.06], [1.19, 2.4, 30.5], [4.8, 14.58, 30.56], [3.04, 13.42, 30.41], [3.86, 2.15, 29.02], [1.98, 14.71, 28.97], [0.3, 1.09, 29.07], [2.09, 5.0, 41.07], [3.96, 7.06, 41.07], [0.37, 6.03, 41.22], [1.28, 7.28, 39.7], [4.78, 4.77, 39.7], [3.03, 3.57, 39.77], [3.9, 7.27, 38.17], [2.16, 4.78, 38.17], [0.37, 6.03, 38.18], [4.81, 4.79, 36.64], [1.25, 7.27, 36.65], [3.03, 6.03, 36.65], [3.92, 7.28, 35.12], [2.14, 4.78, 35.13], [0.37, 3.57, 35.13], [1.25, 7.26, 33.62], [4.79, 4.78, 33.61], [3.02, 6.02, 33.6], [2.13, 4.76, 32.08], [3.89, 7.27, 32.09], [0.36, 6.02, 32.1], [1.21, 7.3, 30.6], [4.78, 4.76, 30.58], [2.99, 3.57, 30.38], [3.88, 7.15, 29.07], [2.12, 5.08, 29.09], [0.33, 6.09, 29.14], [2.09, 9.92, 41.07], [3.96, 11.97, 41.07], [0.37, 10.94, 41.22], [1.28, 12.2, 39.7], [4.78, 9.69, 39.7], [3.03, 8.49, 39.77], [3.9, 12.19, 38.17], [2.16, 9.7, 38.17], [0.37, 10.94, 38.18], [4.81, 9.71, 36.64], [1.25, 12.18, 36.65], [3.03, 10.94, 36.65], [3.92, 12.19, 35.12], [2.14, 9.7, 35.13], [0.37, 8.49, 35.13], [1.27, 12.19, 33.62], [4.82, 9.71, 33.63], [3.04, 10.94, 33.61], [2.19, 9.7, 32.1], [3.93, 12.21, 32.13], [0.4, 10.96, 32.11], [1.3, 12.21, 30.58], [4.9, 9.65, 30.62], [3.06, 8.49, 30.51], [4.09, 12.01, 29.14], [2.2, 9.82, 29.09], [0.45, 10.87, 29.18]], "largest_force_eV_per_A": 0.027}, "notes_on_the_results": {"warnings": ["The joined cell has rearranged, moving an atom of O in BaSb₂O₆ by 3.0 Å, and another search could end elsewhere.", "The crystals have begun to react or mix, and the values include that. These atoms have lost at least half of their shortest bonds to their own crystal, and are bonded to the other: 3 O of BaSb₂O₆ (from Sb to Ta)."]}, "run_times": ["structure search with the learned potential PET-MAD and D3 (189 atoms): 325 s on 16 vCPUs (Intel Xeon).", "r²SCAN+rVV10 potentials and edges of a bulk crystal in our DFT code (9 atoms): 5 s on 16 vCPUs (AMD EPYC).", "HSE06 band edges of a bulk crystal in our DFT code (9 atoms): 8 s on 16 vCPUs (AMD EPYC).", "r²SCAN+rVV10 relaxation of a slab in our DFT code, 3 runs (81 to 189 atoms): 157 to 1,027 s each on 16 vCPUs (AMD EPYC).", "r²SCAN+rVV10 single point of a slab in our DFT code, 3 runs (81 to 189 atoms): 62 to 339 s each on 16 vCPUs (AMD EPYC)."]}